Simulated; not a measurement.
{"material": "R3m BaTiO₃(11-20) on P-4m2 InGaSb₂(100) [zincblende (110)]", "family": "junctions of semiconductors and insulators", "design": {"substrate": "InGaSb2", "film": "BaTiO3 R3m", "fit": 1}, "method": "One abrupt interface between two stoichiometric slabs in vacuum, at 0 K, with the film strained to the substrate. Indices are on the axes of each space group's standard setting. Each crystal was relaxed beforehand in r²SCAN+rVV10 in VASP. The learned potential PET-MAD ranked its faces and endings, and with D3 chose the arrangement, and but for magnetic metals and some other magnets set the film's thinning and inner displacements and each slab's far face, which DFT holds as they are. r²SCAN+rVV10 in our DFT code (PAW, 480 eV, dipole correction) relaxed up to 6 Å on each side of the interface, and the same atoms of each slab alone, for up to three pairs of endings. The values are those of the pair with the highest work of separation less the cost of its two cuts, which is the potential's less what the bare slabs gain in DFT. Band edges are those of the unstrained bulk crystals in HSE06, plus any spin–orbit shift from r²SCAN in VASP, lined up by the atoms' potentials in each slab's middle, and followed to the interface along any field there.", "check_against_measurements": {"summary": "The valence offsets were compared with published measurements on 103 pairs, whatever face was measured, and the conduction offsets on 40, many of them derived from measured gaps. They were 0.91 and 0.93 eV off (root mean square). Half of the valence offsets were within 0.38 eV, but 19 missed by over 1 eV, and the worst by 3.9 eV. Sorted afterwards, those with a face that is said to be made neutral by a partly filled plane, or with a warning of a field, did no better than predicting no change, and those with a gap of over 6 eV were about 1.2 eV off. The work and the dipole are unchecked. About a fifth of the library was added after this comparison: most of its magnets, ordered alloys and semimetals, every crystal of over 24 atoms, and those with Pr, Nd or a noble gas.", "properties": {"valence offset": {"bar": "missed, with a mean error in a change of 0.92 eV, against a bar of 0.35 and 1.76 for predicting no change", "least_change_taken_as_resolved": "0.95 eV"}, "conduction offset": {"bar": "missed, with a mean error in a change of 0.70 eV, against a bar of 0.35 and 1.42 for predicting no change", "least_change_taken_as_resolved": "0.95 eV"}}}, "warnings": ["Under this face, InGaSb₂'s ordered cell has planes with unlike shares of In and Ga, where a random alloy's are alike. So its bare levels and the values belong to this ordering and ending, and needn't be the alloy's.", "InGaSb₂ is a small ordered cell, which stands for a crystal whose mixed atoms are usually disordered. Its gap and band edges may differ from a random one's by a few tenths of an eV.", "Nothing tests how far the two crystals would react in time, or whether this interface could be grown. Other faces, endings or oxygen contents can give very different values."], "caution": "Some of these results are doubtful; see the notes after them.", "substrate": {"formula": "InGaSb2", "space_group": "P-4m2", "lattice_lengths_A": [4.445, 4.445, 6.388], "face": "(100)", "cells_in_the_ending": 1, "outer_planes_before_relaxing": "GaSb, InSb at 2.2 Å", "on_the_relaxed_bare_face": "each element's outermost atom lies at a depth of 0.0 Å for Sb, 0.9 Å for Ga and 2.4 Å for In", "hse06_gap_eV": 0.11, "r2scan_rvv10_gap_without_spin_orbit_coupling_eV": 0.06, "spin_orbit_coupling_included": true, "bare_ionisation_energy_eV": 4.59, "bare_electron_affinity_eV": 4.47}, "film": {"formula": "BaTiO3", "space_group": "R3m", "lattice_lengths_A": [5.654, 5.654, 6.944], "face": "(11-20)", "cells_in_the_ending": 1, "outer_planes_before_relaxing": "O, BaTiO at 1.4 Å, O₂ at 2.8 Å (the cut goes through a plane of O₂, and leaves it partly filled, with O)", "on_the_relaxed_bare_face": "each element's outermost atom lies at a depth of 0.0 Å for O, 1.0 Å for Ba and 1.3 Å for Ti", "note": "The lattice lengths are the unstrained crystal's, and the bare levels the strained film's.", "hse06_gap_eV": 3.67, "r2scan_rvv10_gap_without_spin_orbit_coupling_eV": 2.6, "spin_orbit_coupling_included": true, "bare_ionisation_energy_eV": 7.28, "bare_electron_affinity_eV": 3.61}, "fit": "4 cells of BaTiO₃(11-20) on 3 of InGaSb₂(100), with [1-10-1] along [011], in 85.2 Å² and 200 atoms; the film is strained by −2.4% and −3.8% in the plane and +1.7% along its normal", "values": {"valence_offset_eV": -2.86, "conduction_offset_eV": 0.69, "work_of_separation_J_per_m2": 0.57, "shortest_distance_across_A": 1.86, "interface_dipole_eV": -0.17, "alignment": "straddling (type I), with the lower conduction edge in InGaSb₂ and the higher valence edge in InGaSb₂"}, "standard_errors": {"valence_offset_eV": 0.06, "conduction_offset_eV": 0.06, "interface_dipole_eV": 0.06}, "definitions": {"valence_offset_eV": "The film's valence edge less the substrate's.", "conduction_offset_eV": "The film's conduction edge less the substrate's.", "work_of_separation_J_per_m2": "The energy to part the interface into two relaxed slabs, with the film still strained.", "shortest_distance_across_A": "The shortest distance between an atom of the substrate and one of the film.", "interface_dipole_eV": "How far joining raises the film's levels against the substrate's, from where a common vacuum level puts them.", "standard_errors": "Rough allowances for tied endings, a field in a slab, charge in r²SCAN's bands or a semimetal's gap on the k-mesh. They aren't statistical, and leave out the method's own error."}, "search": ["the learned potential PET-MAD, with D3's dispersion, relaxed 32 placings of 2 pairs of endings, and has a work of separation of 0.73 J/m² for this one", "InGaSb₂ ends, before relaxing and in one cell of its face, in GaSb, InSb at 2.2 Å", "BaTiO₃ ends, before relaxing and in one cell of its face, in O, BaTiO at 1.4 Å, O₂ at 2.8 Å (the cut goes through a plane of O₂, and leaves it partly filled, with O)", "InGaSb₂'s indices are on its ordered cell's axes, and its (100) is the (110) face of its parent zincblende"], "other_endings": ["in the same DFT with InGaSb₂ ending in InSb, GaSb at 2.2 Å, which ranks 0.20 J/m² behind: valence offset −3.23 eV, conduction offset +0.32 eV, dipole −0.39 eV and work of separation 0.37 J/m², with a bare ionisation energy of 4.44 eV for InGaSb₂ and O–Sb nearest across (its joined cell's furthest atom, of O, moved 0.63 Å; less sure, for a field in a slab and next to no gap in the joined cell)"], "bonding": "shortest distance across 1.86 Å (O–Ga, the film's atom first); contacts within 1.17 times their covalent radii and 0.7 Å of both atoms' shortest: O–Ga 2.3 per nm² at 1.86–1.88 Å, O–Sb 1.2 per nm² at 2.03 Å, Ti–Sb 1.2 per nm² at 3.13 Å, Ba–Sb 4.7 per nm² at 3.33–3.99 Å, Ba–Ga 1.2 per nm² at 3.85 Å", "structure": {"cell_A": [[4.445, 6.388, 0.0], [-8.889, 6.388, 0.0], [0.0, 0.0, 56.0]], "symbols": "In Sb Ga Sb In Sb Ga Sb In Sb Ga Sb In Sb Ga Sb In Sb Ga Sb In Sb Ga Sb In Sb Ga Sb In Sb Ga Sb In Sb Ga Sb In Sb Ga Sb In Sb Ga Sb In Sb Ga Sb In Sb Ga Sb In Sb Ga Sb In Sb Ga Sb O Ba Ti O O O Ba Ti O O O Ba Ti O O O Ba Ti O O O Ba Ti O O O Ba Ti O O O Ba Ti O O O Ba Ti O O O Ba Ti O O O Ba Ti O O O Ba Ti O O O Ba Ti O O O Ba Ti O O O Ba Ti O O O Ba Ti O O O Ba Ti O O O Ba Ti O O O Ba Ti O O O Ba Ti O O O Ba Ti O O O Ba Ti O O O Ba Ti O O O Ba Ti O O O Ba Ti O O O Ba Ti O O O Ba Ti O O O Ba Ti O O O Ba Ti O O", "substrate_atoms": 60, "positions_from_the_learned_potential_A": [[-4.45, 5.94, 7.89], [-2.23, 10.85, 7.14], [-2.22, 9.63, 9.53], [-4.44, 8.14, 9.59], [-4.44, 6.39, 11.8], [-2.22, 11.07, 11.8], [-2.22, 9.58, 14.03], [-4.44, 8.1, 14.03], [-4.44, 6.39, 16.25], [-2.22, 11.07, 16.25], [-2.22, 9.58, 18.47], [-4.44, 8.1, 18.47], [-4.44, 6.39, 20.69], [-2.22, 11.07, 20.69], [-2.21, 9.58, 22.85], [-4.42, 8.1, 22.93], [-4.37, 6.54, 25.26], [-6.6, 4.86, 24.95], [-2.25, 9.34, 26.65], [-4.4, 8.28, 27.52], [-4.45, 12.33, 7.89], [2.22, 4.46, 7.14], [2.23, 3.25, 9.53], [0.0, 1.75, 9.59], [0.0, 0.0, 11.8], [2.22, 4.68, 11.8], [2.22, 3.19, 14.03], [0.0, 1.71, 14.03], [0.0, 0.0, 16.25], [2.22, 4.68, 16.25], [2.22, 3.19, 18.47], [0.0, 1.71, 18.47], [0.0, 0.0, 20.69], [2.22, 4.68, 20.69], [-6.65, 9.58, 22.91], [-0.0, 1.72, 22.94], [-0.02, 0.07, 25.21], [2.25, 4.7, 25.1], [2.21, 3.32, 27.34], [0.12, 1.55, 27.59], [-0.01, 5.94, 7.89], [-2.23, 4.46, 7.14], [-2.22, 3.25, 9.53], [0.0, 8.14, 9.59], [-0.0, 6.39, 11.8], [-2.22, 4.68, 11.8], [-2.22, 3.19, 14.03], [-0.0, 8.1, 14.03], [-0.0, 6.39, 16.25], [-2.22, 4.68, 16.25], [-2.22, 3.19, 18.47], [-0.0, 8.1, 18.47], [-0.0, 6.39, 20.69], [-2.22, 4.68, 20.69], [-2.26, 3.16, 22.9], [-0.03, 8.05, 22.94], [-0.1, 6.15, 25.02], [-2.37, 4.55, 25.19], [-2.2, 2.84, 27.25], [-0.14, 7.84, 27.25], [-2.35, 3.03, 48.86], [2.09, 7.04, 47.82], [-3.32, 3.71, 47.57], [-0.27, 8.71, 47.68], [-2.39, 3.06, 46.16], [-4.67, 4.69, 46.25], [-0.12, 8.62, 44.74], [-5.61, 5.39, 44.79], [2.06, 7.04, 44.78], [-4.61, 4.64, 43.35], [-2.39, 3.05, 43.32], [2.1, 7.03, 41.9], [-3.4, 3.83, 41.89], [-0.18, 8.63, 41.9], [-2.39, 3.05, 40.48], [-4.61, 4.64, 40.45], [-0.12, 8.63, 39.02], [-5.62, 5.43, 39.02], [2.04, 7.04, 39.03], [-4.61, 4.64, 37.61], [-2.39, 3.05, 37.58], [2.1, 7.03, 36.15], [-3.4, 3.83, 36.15], [-0.18, 8.63, 36.15], [-2.38, 3.06, 34.72], [-4.6, 4.64, 34.66], [-0.12, 8.65, 33.32], [-5.7, 5.42, 33.31], [2.06, 7.03, 33.24], [-4.65, 4.68, 31.78], [-2.38, 3.05, 31.82], [2.11, 7.02, 30.12], [-3.41, 3.78, 30.56], [-0.22, 8.77, 30.38], [-2.49, 3.34, 29.02], [-6.79, 6.22, 48.86], [-2.36, 10.23, 47.82], [-7.76, 6.9, 47.57], [-4.71, 11.9, 47.68], [-6.84, 6.25, 46.16], [-0.22, 1.5, 46.25], [-4.57, 11.81, 44.74], [-1.16, 2.19, 44.79], [-2.39, 10.23, 44.78], [-0.17, 1.45, 43.35], [-6.84, 6.24, 43.32], [-2.34, 10.23, 41.9], [-7.84, 7.03, 41.89], [-4.62, 11.83, 41.9], [-6.84, 6.24, 40.48], [-0.17, 1.45, 40.45], [-4.56, 11.82, 39.02], [-1.18, 2.24, 39.02], [-2.4, 10.23, 39.03], [-0.17, 1.45, 37.61], [-6.84, 6.24, 37.58], [-2.34, 10.23, 36.15], [-7.84, 7.03, 36.15], [-4.62, 11.83, 36.15], [-6.82, 6.24, 34.72], [-0.14, 1.45, 34.64], [-4.58, 11.83, 33.25], [-1.16, 2.18, 33.22], [-2.38, 10.23, 33.26], [-0.24, 1.5, 31.75], [-6.86, 6.24, 31.92], [-2.41, 10.21, 30.36], [-7.75, 6.89, 30.34], [-4.61, 11.81, 30.38], [-6.64, 6.1, 29.24], [-0.12, 6.22, 48.86], [-0.14, 3.84, 47.82], [-1.1, 6.9, 47.57], [-2.49, 5.51, 47.68], [-0.17, 6.25, 46.16], [-2.44, 7.88, 46.25], [-2.34, 5.42, 44.74], [-3.38, 8.58, 44.79], [-0.17, 3.84, 44.78], [-2.39, 7.84, 43.35], [-0.17, 6.24, 43.32], [-0.12, 3.84, 41.9], [-1.18, 7.03, 41.89], [-2.4, 5.44, 41.9], [-0.17, 6.24, 40.48], [-2.39, 7.84, 40.45], [-2.34, 5.43, 39.02], [-3.4, 8.63, 39.02], [-0.18, 3.84, 39.03], [-2.39, 7.84, 37.61], [-0.17, 6.24, 37.58], [-0.12, 3.84, 36.15], [-1.18, 7.03, 36.15], [-2.4, 5.44, 36.15], [-0.15, 6.24, 34.68], [-2.37, 7.84, 34.66], [-2.36, 5.42, 33.32], [-3.45, 8.63, 33.3], [-0.15, 3.87, 33.21], [-2.35, 7.88, 31.81], [-0.08, 6.26, 31.73], [-0.14, 3.87, 30.19], [-1.2, 6.99, 30.55], [-2.41, 5.55, 30.46], [-0.4, 6.63, 28.85], [-4.57, 9.42, 48.86], [-4.58, 7.04, 47.82], [-5.54, 10.1, 47.57], [-6.94, 8.71, 47.68], [-4.62, 9.45, 46.16], [2.0, 4.69, 46.25], [-6.79, 8.62, 44.74], [1.06, 5.39, 44.79], [-4.61, 7.04, 44.78], [2.05, 4.64, 43.35], [-4.61, 9.43, 43.32], [-4.56, 7.03, 41.9], [-5.62, 10.22, 41.89], [-6.84, 8.63, 41.9], [-4.61, 9.44, 40.48], [2.05, 4.64, 40.45], [-6.78, 8.63, 39.02], [1.05, 5.43, 39.02], [-4.62, 7.04, 39.03], [2.05, 4.64, 37.61], [-4.61, 9.43, 37.58], [-4.56, 7.03, 36.15], [-5.62, 10.22, 36.15], [-6.84, 8.63, 36.15], [-4.6, 9.44, 34.68], [2.06, 4.64, 34.65], [-6.81, 8.62, 33.26], [0.99, 5.43, 33.35], [-4.59, 7.05, 33.27], [2.04, 4.67, 31.78], [-4.56, 9.42, 31.73], [-4.6, 7.0, 30.55], [-5.82, 10.28, 30.51], [-6.81, 8.61, 30.44], [2.21, 4.41, 28.9]], "relaxed_positions_A": [[-4.45, 5.94, 7.89], [-2.23, 10.85, 7.14], [-2.22, 9.63, 9.53], [-4.44, 8.14, 9.59], [-4.44, 6.39, 11.8], [-2.22, 11.07, 11.8], [-2.22, 9.58, 14.03], [-4.44, 8.1, 14.03], [-4.44, 6.39, 16.25], [-2.22, 11.07, 16.25], [-2.22, 9.58, 18.47], [-4.44, 8.1, 18.47], [-4.44, 6.39, 20.69], [-2.22, 11.07, 20.69], [-2.21, 9.57, 22.85], [-4.42, 8.09, 22.95], [-4.36, 6.52, 25.28], [-6.6, 4.85, 24.92], [-2.26, 9.31, 26.61], [-4.42, 8.29, 27.49], [-4.45, 12.33, 7.89], [2.22, 4.46, 7.14], [2.23, 3.25, 9.53], [0.0, 1.75, 9.59], [0.0, 0.0, 11.8], [2.22, 4.68, 11.8], [2.22, 3.19, 14.03], [0.0, 1.71, 14.03], [0.0, 0.0, 16.25], [2.22, 4.68, 16.25], [2.22, 3.19, 18.47], [0.0, 1.71, 18.47], [0.0, 0.0, 20.69], [2.22, 4.68, 20.69], [-6.65, 9.57, 22.9], [-0.01, 1.71, 22.96], [0.0, 0.05, 25.22], [2.25, 4.71, 25.08], [2.2, 3.35, 27.35], [0.15, 1.57, 27.57], [-0.01, 5.94, 7.89], [-2.23, 4.46, 7.14], [-2.22, 3.25, 9.53], [0.0, 8.14, 9.59], [0.0, 6.39, 11.8], [-2.22, 4.68, 11.8], [-2.22, 3.19, 14.03], [0.0, 8.1, 14.03], [0.0, 6.39, 16.25], [-2.22, 4.68, 16.25], [-2.22, 3.19, 18.47], [0.0, 8.1, 18.47], [0.0, 6.39, 20.69], [-2.22, 4.68, 20.69], [-2.26, 3.16, 22.9], [-0.04, 8.05, 22.94], [-0.11, 6.16, 25.03], [-2.36, 4.54, 25.19], [-2.17, 2.83, 27.25], [-0.14, 7.86, 27.25], [-2.35, 3.02, 48.87], [2.08, 7.03, 47.83], [-3.32, 3.7, 47.58], [-0.27, 8.7, 47.69], [-2.4, 3.05, 46.17], [-4.67, 4.68, 46.26], [-0.12, 8.61, 44.75], [-5.61, 5.38, 44.8], [2.05, 7.03, 44.79], [-4.62, 4.64, 43.36], [-2.39, 3.04, 43.33], [2.1, 7.03, 41.91], [-3.4, 3.83, 41.9], [-0.18, 8.63, 41.91], [-2.39, 3.04, 40.49], [-4.62, 4.64, 40.46], [-0.12, 8.62, 39.03], [-5.62, 5.43, 39.03], [2.04, 7.03, 39.04], [-4.62, 4.64, 37.62], [-2.39, 3.04, 37.58], [2.1, 7.03, 36.16], [-3.4, 3.83, 36.16], [-0.18, 8.63, 36.16], [-2.38, 3.05, 34.72], [-4.6, 4.63, 34.67], [-0.13, 8.64, 33.32], [-5.7, 5.41, 33.32], [2.06, 7.03, 33.24], [-4.64, 4.66, 31.76], [-2.39, 3.05, 31.83], [2.11, 7.01, 30.14], [-3.4, 3.77, 30.57], [-0.21, 8.74, 30.37], [-2.45, 3.31, 29.03], [-6.79, 6.22, 48.87], [-2.36, 10.23, 47.83], [-7.77, 6.9, 47.58], [-4.72, 11.9, 47.69], [-6.84, 6.25, 46.17], [-0.22, 1.49, 46.26], [-4.57, 11.8, 44.75], [-1.17, 2.19, 44.8], [-2.39, 10.22, 44.79], [-0.17, 1.44, 43.36], [-6.84, 6.23, 43.33], [-2.34, 10.22, 41.91], [-7.84, 7.02, 41.9], [-4.62, 11.82, 41.91], [-6.84, 6.24, 40.49], [-0.17, 1.44, 40.46], [-4.57, 11.82, 39.03], [-1.18, 2.23, 39.03], [-2.4, 10.22, 39.04], [-0.17, 1.44, 37.62], [-6.84, 6.23, 37.58], [-2.34, 10.22, 36.16], [-7.84, 7.02, 36.16], [-4.62, 11.82, 36.16], [-6.81, 6.23, 34.73], [-0.14, 1.44, 34.64], [-4.58, 11.82, 33.26], [-1.17, 2.17, 33.24], [-2.38, 10.23, 33.25], [-0.24, 1.49, 31.75], [-6.86, 6.23, 31.91], [-2.4, 10.21, 30.35], [-7.74, 6.89, 30.34], [-4.6, 11.8, 30.36], [-6.65, 6.12, 29.23], [-0.13, 6.22, 48.87], [-0.14, 3.84, 47.83], [-1.1, 6.9, 47.58], [-2.49, 5.51, 47.69], [-0.17, 6.25, 46.17], [-2.45, 7.88, 46.26], [-2.35, 5.42, 44.75], [-3.39, 8.57, 44.8], [-0.17, 3.83, 44.79], [-2.39, 7.83, 43.36], [-0.17, 6.23, 43.33], [-0.12, 3.83, 41.91], [-1.18, 7.02, 41.9], [-2.4, 5.43, 41.91], [-0.17, 6.24, 40.49], [-2.39, 7.83, 40.46], [-2.34, 5.43, 39.03], [-3.4, 8.62, 39.03], [-0.18, 3.84, 39.04], [-2.39, 7.83, 37.62], [-0.17, 6.23, 37.58], [-0.12, 3.83, 36.16], [-1.18, 7.02, 36.16], [-2.4, 5.43, 36.16], [-0.14, 6.23, 34.69], [-2.36, 7.82, 34.67], [-2.36, 5.42, 33.33], [-3.45, 8.62, 33.32], [-0.15, 3.86, 33.21], [-2.34, 7.88, 31.79], [-0.08, 6.24, 31.73], [-0.14, 3.87, 30.22], [-1.2, 6.98, 30.56], [-2.41, 5.53, 30.45], [-0.43, 6.62, 28.83], [-4.57, 9.41, 48.87], [-4.58, 7.03, 47.83], [-5.54, 10.09, 47.58], [-6.94, 8.7, 47.69], [-4.62, 9.44, 46.17], [2.0, 4.68, 46.26], [-6.79, 8.61, 44.75], [1.06, 5.38, 44.8], [-4.61, 7.03, 44.79], [2.05, 4.64, 43.36], [-4.62, 9.43, 43.33], [-4.57, 7.03, 41.91], [-5.62, 10.22, 41.9], [-6.85, 8.63, 41.91], [-4.62, 9.43, 40.49], [2.05, 4.64, 40.46], [-6.79, 8.62, 39.03], [1.04, 5.43, 39.03], [-4.62, 7.03, 39.04], [2.05, 4.64, 37.62], [-4.62, 9.43, 37.58], [-4.57, 7.03, 36.16], [-5.62, 10.22, 36.16], [-6.85, 8.63, 36.16], [-4.59, 9.43, 34.69], [2.07, 4.63, 34.67], [-6.81, 8.61, 33.26], [0.99, 5.42, 33.36], [-4.59, 7.04, 33.26], [2.06, 4.66, 31.78], [-4.57, 9.42, 31.71], [-4.59, 7.0, 30.55], [-5.81, 10.28, 30.51], [-6.81, 8.61, 30.43], [2.2, 4.42, 28.89]], "largest_force_eV_per_A": 0.037}, "notes_on_the_results": {"warnings": ["r²SCAN inverts InGaSb₂'s bands, at least with spin–orbit coupling, so its shifts are those of its p and s levels at Γ, which were told apart once beforehand. Its edges are less sure for that.", "The slab of BaTiO₃ carries a field, by which its levels are put 0.42 eV lower at the interface than in its middle. The values are less sure for that.", "BaTiO₃'s bare levels, and so the dipole, are those of its partly filled plane, and may be far from a real surface's. So may the line-up, where the crystals hardly bond.", "The joined cell has next to no gap in r²SCAN, so the offsets depend on how the states there are filled.", "The joined cell has rearranged, moving an atom of O in BaTiO₃ by 2.5 Å, and another search could end elsewhere."]}, "run_times": ["structure search with the learned potential PET-MAD and D3 (200 atoms): 456 s on 16 vCPUs (Intel Xeon).", "r²SCAN+rVV10 potentials and edges of a bulk crystal in our DFT code, 2 runs (4 to 5 atoms): 4 to 8 s each on 16 vCPUs (AMD EPYC, Intel Xeon).", "HSE06 band edges of a bulk crystal in our DFT code, 2 runs (4 to 5 atoms): 6 s each on 16 vCPUs (AMD EPYC).", "r²SCAN+rVV10 relaxation of a slab in our DFT code, 5 runs (60 to 200 atoms): 52 to 1,923 s each on 16 vCPUs (AMD EPYC, Intel Xeon).", "r²SCAN+rVV10 single point of a slab in our DFT code, 5 runs (60 to 200 atoms): 54 to 522 s each on 16 vCPUs (AMD EPYC, Intel Xeon)."]}